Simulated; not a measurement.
{"formula": "Fr2Hg3Cl8", "space_group": "Cm", "property": "Bader charges", "method": {"name": "r²SCAN+rVV10, with Bader's analysis of the density", "program": "our DFT code", "known_error": "In our tests on over 100 crystals, our DFT code's and VASP's mean charges of an element differed by 0.01 e in the median, and by about 0.3 e at most, in perchlorates, where our DFT code's match a calculation with all the electrons."}, "notes": ["Sites are numbered by element in the order of the structure's list, and are given only where an element's atoms differ by 0.05 e or more.", "A Bader charge is not an oxidation state: in a salt it's usually smaller, and in an alloy it also counts how the atoms share the space.", "Our own script averages the atoms' charges, and gives any maximum of the density on a bond between two like atoms of a non-metal or metalloid to those atoms.", "The values leave out spin–orbit coupling.", "The remaining notes are on the crystal's structure and ground state.", "Nearly all the compounds of Fr from which the hull is built are copies of like elements' compounds, so a missing competing phase is likelier than usual.", "The gap of a halide in r²SCAN+rVV10 is typically 25 to 35% too narrow, by our tests."], "caution": "The crystal's structure or ground state is in some doubt; see the notes after the results.", "values": {"mean_charges_e": {"Fr": 0.89, "Hg": 0.86, "Cl": -0.55}, "charges_of_unlike_sites_e": {"Cl1": -0.53, "Cl2": -0.52, "Cl3": -0.49, "Cl4": -0.6, "Cl5": -0.57}, "mean_basin_volumes_Å3": {"Fr": 42.7, "Hg": 24.0, "Cl": 31.4}}, "structure": {"cell": {"a": 6.029, "b": 20.405, "c": 6.668, "beta": 89.74}, "sites": [["Fr", "4b", 0, 0.1175, 0], ["Hg", "2a", 0.3279, 0, 0.5696], ["Hg", "4b", 0.5274, 0.1865, 0.5567], ["Cl", "2a", 0.5309, 0, 0.8716], ["Cl", "2a", 0.9694, 0, 0.4279], ["Cl", "4b", 0.4969, 0.096, 0.3252], ["Cl", "4b", 0.497, 0.3094, 0.4803], ["Cl", "4b", 0.5012, 0.1994, 0.917]], "relaxed_in": "r²SCAN+rVV10", "starting_structure": "a guess, made by putting other elements into another crystal's structure, with its cell estimated from like compounds, by learned potentials and a fit to DFT's volumes"}, "ground_state": {"method": "r²SCAN+rVV10", "program": "our DFT code", "energy_above_hull_meV_per_atom": 56, "magnetic_order": "none"}, "notes_on_the_results": {"notes": ["The remaining notes are on the crystal's structure and ground state.", "The crystal's relaxation moved far from the starting structure."]}, "run_times": {"this_property": ["Our DFT code, r²SCAN+rVV10 single point with Bader charges (13 atoms, 108 k-points): 35 s on 16 vCPUs (Intel Xeon)."]}}